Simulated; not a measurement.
{"series": "Adsorption of MoF6 on rutile TiO₂(110)", "what_changes": "how the surface is ended", "about": "These values are gathered from the members' own records, and the series may have further members that aren't given here. A pair of members is compared in the methods that have both. The methods disagree on it if two put it in opposite orders, each by more than any stated margin, and it's otherwise too close to tell if one is within that margin. Signs are counted likewise. A percentage is null where the mean size is within the margin. Agreement between methods doesn't show that they're right.", "quantities": [{"quantity": "adsorption energy, in eV", "methods_and_checks": ["Plane-wave PAW DFT, with one adsorbate in a periodic slab's cell. A learned potential proposed the poses, r²SCAN+rVV10 relaxed the best, and the other functionals took its lowest structure, which they relaxed again on metals and left as it was elsewhere, so another form may be lower in them. Each value is for the lowest structure found in which the adsorbate stays whole, counted from the clean slab and the free adsorbate, and is negative for binding. A member that reacted in every start, or in effect in its lowest structure, is missing. Reactions weren't searched for and no barrier was calculated, so a member with no remark on a lower product may be only metastable too. Members can also differ in their cell, as each one's coverage shows, and unlike surfaces in their slab's thickness and in how fully they're ended."], "members": [{"member": "bare rutile TiO₂(110)", "note": "0.9 per nm²; F bonded to the surface's Ti at 2.36 Å; the search also met a lower product of a reaction, at -2.45 eV in r²SCAN+rVV10; its class is unchecked against measurements; its own record has a doubt", "r²SCAN+rVV10": -0.84, "rev-vdW-DF2": -0.58, "RPBE-D3": -0.63, "HSE06-D3": -0.83}, {"member": "chlorinated rutile TiO₂(110), with 2.6 terminal Cl and 2.6 bridging Cl per nm²", "note": "0.9 per nm²; F bonded to the surface's Ti at 2.30 Å; its class is unchecked against measurements", "r²SCAN+rVV10": -0.86, "rev-vdW-DF2": -0.58, "RPBE-D3": -0.57, "HSE06-D3": -0.85, "ωB97M-V": -0.82}, {"member": "fluorinated rutile TiO₂(110), with 5.2 terminal F and 5.2 bridging F per nm²", "note": "0.9 per nm²; no bond to the surface; counted from a metastable form of the clean slab; its class is unchecked against measurements", "r²SCAN+rVV10": -0.34, "rev-vdW-DF2": -0.2, "RPBE-D3": -0.28, "HSE06-D3": -0.4, "ωB97M-V": -0.32}], "agreement": {"margin": 0.05, "all methods": {"on_each_member's_sign": {"agree": 3, "disagree": 0}, "on_each_pair's_order": {"agree": 2, "disagree": 0, "too_close_to_tell": 1}}, "rev-vdW-DF2 against r²SCAN+rVV10": {"on_each_member's_sign": {"agree": 3, "disagree": 0}, "on_each_pair's_order": {"agree": 2, "disagree": 0, "too_close_to_tell": 1}, "mean_difference": 0.227, "mean_absolute_difference_as_percent_of_the_mean_size": 33.3, "mean_absolute_difference_in_changes_between_members_as_percent_of_their_mean_size": 26.9}, "RPBE-D3 against r²SCAN+rVV10": {"on_each_member's_sign": {"agree": 3, "disagree": 0}, "on_each_pair's_order": {"agree": 2, "disagree": 0, "too_close_to_tell": 1}, "mean_difference": 0.187, "mean_absolute_difference_as_percent_of_the_mean_size": 27.5, "mean_absolute_difference_in_changes_between_members_as_percent_of_their_mean_size": 44.2}, "HSE06-D3 against r²SCAN+rVV10": {"on_each_member's_sign": {"agree": 3, "disagree": 0}, "on_each_pair's_order": {"agree": 2, "disagree": 0, "too_close_to_tell": 1}, "mean_difference": -0.0133, "mean_absolute_difference_as_percent_of_the_mean_size": 3.9, "mean_absolute_difference_in_changes_between_members_as_percent_of_their_mean_size": 13.5}, "ωB97M-V against r²SCAN+rVV10": {"on_each_member's_sign": {"agree": 2, "disagree": 0}, "on_each_pair's_order": {"agree": 1, "disagree": 0}, "mean_difference": 0.03, "mean_absolute_difference_as_percent_of_the_mean_size": 5.0, "mean_absolute_difference_in_changes_between_members_as_percent_of_their_mean_size": 3.8}}}]}